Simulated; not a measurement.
{"property": "local vibrational modes of a defect", "host": "4H-SiC", "formula": "SiC", "defect": "an interstitial C paired with an interstitial O", "symbol": "C_i–O_i", "charge": "-1", "space_group_of_the_host": "P6_3mc", "series": ["Local modes of an interstitial C paired with another defect, in 4H-SiC", "Local modes of C_i–O_i in 4H-SiC, by charge", "Local modes of C_i–O_i(-1) across hosts"], "method": "Every value is calculated by DFT, and not measured, in the plane-wave PAW program VASP 6.6.1, and is in the meta-GGA r²SCAN unless it's under another method's name. The cell has 96 sites, on the lattice of r²SCAN in our DFT code, with one mean-value k-point, a cutoff of 500 eV and the PAW files C_GW_new, O_GW_new and Si. Its charge has a uniform background, and its forces no correction for that. Each run began with a rough one in PBEsol, from neutral atoms, whose mismatch in charge can set off a BRMIX warning there. The form and spin that it starts from were the lowest at this charge in HSE06, in a search of many sites, shapes and spins in our DFT code, on an earlier build, in which this charge is stable for some Fermi levels. That leaves out states whose carrier spreads into the host's bands. Such a search misses a lower form in about 4% of cases. r²SCAN relaxed that start, and moved each light atom (C#1 and O#2) by ±0.02 Å along three axes. The other force constants began as the perfect supercell's in r²SCAN, with guessed springs for new bonds. Those that a local mode needs were then calculated, by further moves along it, until at least 95% of it lay along calculated moves. That analysis is by our own code. To compare methods, the screened hybrid HSE06 and the GGAs PBEsol and RPBE were each set to relax the defect in that cell, and to move it there along the highest of those modes, up to three (only the highest of a degenerate set), allowing for a small change in their shape. All keep that one lattice. Each method's own would change its values. There is no dispersion term, spin–orbit coupling, temperature or zero-point expansion of the lattice.", "lab_check": "For modes of heavier atoms, r²SCAN passed a check against 45 measured lines in semiconductors, with none in an oxide. It found no mode for one. Its harmonic values of the rest were 2.0% off on average and 9% at worst, and its changes between defects in one host were 8% off, with the right sign in 269 of the 270 that were over 3%. HSE06 was about 2% off, and PBEsol and RPBE 3 to 4% too low. Over both H and heavier atoms, 45 isotope shifts were 4.6% off. Most of the measured lines were read in abstracts, reviews and tables, and no mode in a gap of the host's bands was among them.", "known_error": "In 95 defects in oxides, nitrides and other crystals with wide gaps, a cell of about twice this size changed local modes by 0.5% on average and 2.6% at most, but for one that relaxed otherwise. A 2×2×2 k-mesh changed those of about 120 defects by 0.2% on average and 3% at most. Harder PAW files at 950 eV changed 115 defects' modes by 0.5% on average and 7% at most. Moving every atom changed three defects' by at most 0.2%. A mode near a band's edge can count as local in one cell and not in another, and one can be missed if it's weakly localised, above all in a gap, or if it lies mostly on a displaced neighbour. Under 1,000 cm⁻¹ HSE06's values, which come from its forces, are now and then rough. ", "definitions": "A local mode here lies outside the perfect crystal's phonon bands (over 1% above their top, or in a gap and 2.5% clear of them), and has at least 30% of its kinetic energy on the light atoms and their neighbours. The defect's other atoms may have modes of their own, which are given apart, and only where they were calculated and lie over 2% above the bands. The point group is that of the atoms within about 3 Å of the defect, to 0.05 Å. Modes that it makes degenerate are given as one, at their mean, since the cell's shape and its k-points can split them, and can lower the point group too. Wavenumbers are harmonic unless they're called anharmonic, and are for each element's commonest isotope. Whether a mode shows in infrared absorption or Raman scattering isn't calculated. A light atom's force constants and own wavenumbers are with every other atom held, along its three principal axes, and aren't lines of a spectrum. Its quartiles are those of the wavenumbers among which its kinetic energy along that axis is shared once all atoms move. Inside the host's bands these are rough, since they rest mostly on the perfect crystal's force constants, and are no sharp lines. A small v is a vacancy.", "structure_in_r²SCAN": {"shape": "One O lies between the sites, with 1 C at 1.43 Å and 3 Si at 1.92 to 1.94 Å. One C lies 0.82 Å from a 4-fold site of C, with 1 C at 1.41 Å, 1 O at 1.43 Å and 2 Si at 1.83 Å. Those two atoms are 1.43 Å apart. Of the host's other atoms, these have drawn apart: Si–C from 1.88 to 2.59 Å and Si–C from 1.88 to 2.60 Å.", "point_group": "Cs", "atoms_Å": {"C#1": "0.000 0.000 0.000", "O#2": "-0.002 -0.764 -1.208", "C#3": "-0.009 1.329 -0.458", "Si#4": "1.691 -0.297 0.642", "Si#5": "-1.692 -0.297 0.642", "Si#6": "-0.004 0.874 -2.215", "Si#7": "1.477 -1.772 -1.957", "Si#8": "-1.482 -1.773 -1.957", "C#9": "3.060 -2.710 -2.633", "C#10": "-1.619 -0.019 -2.762", "C#11": "1.614 -0.017 -2.761", "Si#12": "-0.002 2.795 0.505", "C#13": "-0.002 -2.749 -2.663"}, "largest_force_left_eV/Å": 0.006}, "electrons_in_r²SCAN": {"net_spin_μB": 1, "moments_in_the_atoms'_spheres_μB": {"C#1": 0.05, "C#3": 0.34}, "least_gap_within_one_spin_at_the_k_point_eV": 1.78, "energies_of_other_net_spins_above_it_unrelaxed_eV": {"3 μB": 3.0}}, "top_of_the_host's_phonon_bands_in_r²SCAN": "956 cm⁻¹, from the force constants of a perfect cell of 160 sites. Those lack the long-range field of the longest longitudinal optical waves, which may lie higher, or in a gap. Without that field a gap among the optical bands can also close, and a mode in it then isn't listed.", "local_modes": [{"r²SCAN_wavenumber_cm⁻¹": 1400, "degeneracy": 1, "lies": "46% above the host's phonon bands", "motion": "It mainly stretches C#3–C#1.", "shares_of_its_kinetic_energy": {"C#3": 0.64, "C#1": 0.33, "Si#12": 0.02}, "moves_for_a_longest_of_1": {"C#1": "0.01 -0.67 0.23", "O#2": "0.00 -0.05 -0.02", "C#3": "0.00 1.00 -0.03", "Si#12": "0.00 -0.10 -0.07"}, "changes_of_bonds_with_those_moves": {"C#1–C#3": 1.67, "C#1–O#2": -0.12, "C#1–Si#4": -0.2, "C#1–Si#5": -0.18}, "direction_of_C#1's_move": "71° from the c axis", "isotopes_in_r²SCAN": [{"change": "¹³C in place of ¹²C at C#1", "wavenumber_cm⁻¹": 1383, "shift_cm⁻¹": -17.3}, {"change": "¹³C in place of ¹²C at C#3", "wavenumber_cm⁻¹": 1365, "shift_cm⁻¹": -34.8}], "by_method_cm⁻¹": {"r²SCAN": 1400, "HSE06": 1417, "PBEsol": 1384, "RPBE": 1380}, "methods'_range_as_%_of_their_mean": 2.7}, {"r²SCAN_wavenumber_cm⁻¹": 1067, "degeneracy": 1, "lies": "12% above the host's phonon bands", "shares_of_its_kinetic_energy": {"C#3": 0.63, "C#1": 0.2, "Si#12": 0.07, "Si#6": 0.04, "O#2": 0.03}, "moves_for_a_longest_of_1": {"C#1": "0.02 -0.42 0.39", "O#2": "0.00 0.16 -0.08", "C#3": "0.00 -0.32 -0.95", "Si#6": "0.00 0.06 0.14", "C#10": "0.03 0.00 0.07", "C#11": "-0.03 0.00 0.07", "Si#12": "0.00 0.17 0.14"}, "changes_of_bonds_with_those_moves": {"C#1–C#3": 0.52, "C#1–Si#4": -0.25, "C#1–Si#5": -0.2, "O#2–Si#6": -0.2}, "direction_of_C#1's_move": "47° from the c axis", "isotopes_in_r²SCAN": [{"change": "¹³C in place of ¹²C at C#1", "wavenumber_cm⁻¹": 1059, "shift_cm⁻¹": -8.6}, {"change": "¹⁸O in place of ¹⁶O at O#2", "wavenumber_cm⁻¹": 1066, "shift_cm⁻¹": -1.5}, {"change": "¹³C in place of ¹²C at C#3", "wavenumber_cm⁻¹": 1041, "shift_cm⁻¹": -26.1}], "by_method_cm⁻¹": {"r²SCAN": 1067, "HSE06": 1070, "PBEsol": 1031, "RPBE": 1042}, "methods'_range_as_%_of_their_mean": 3.8}, {"r²SCAN_wavenumber_cm⁻¹": 1012, "degeneracy": 1, "lies": "6% above the host's phonon bands, but so near them that the longest longitudinal optical waves, which the cell lacks, may reach it", "motion": "It's shared by C#1 and O#2.", "shares_of_its_kinetic_energy": {"C#1": 0.37, "O#2": 0.37, "C#13": 0.07, "C#11": 0.05, "C#10": 0.05}, "moves_for_a_longest_of_1": {"C#1": "0.02 0.47 0.88", "O#2": "0.00 -0.42 -0.76", "C#3": "0.00 0.06 0.15", "Si#4": "-0.04 0.04 0.03", "Si#5": "0.03 0.04 0.03", "Si#6": "0.00 0.07 -0.06", "C#10": "0.29 -0.18 0.13", "C#11": "-0.29 -0.19 0.13", "Si#12": "0.00 -0.07 -0.03", "C#13": "0.00 0.38 0.23"}, "changes_of_bonds_with_those_moves": {"C#1–C#3": -0.15, "C#1–O#2": 1.86, "C#1–Si#4": -0.28, "C#1–Si#5": -0.24, "O#2–Si#7": -0.46, "O#2–Si#8": -0.46}, "direction_of_C#1's_move": "28° from the c axis", "isotopes_in_r²SCAN": [{"change": "¹³C in place of ¹²C at C#1", "wavenumber_cm⁻¹": 999, "shift_cm⁻¹": -13.8}, {"change": "¹⁸O in place of ¹⁶O at O#2", "wavenumber_cm⁻¹": 992, "shift_cm⁻¹": -20.0}], "by_method_cm⁻¹": {"r²SCAN": 1012, "HSE06": 1072, "PBEsol": 1039, "RPBE": 1006}, "methods'_range_as_%_of_their_mean": 6.4}, {"r²SCAN_wavenumber_cm⁻¹": 699, "degeneracy": 1, "lies": "in the gap between the host's phonon bands, from 627 to 740 cm⁻¹", "motion": "It's mostly a motion of other atoms, with under a tenth of its kinetic energy on C#1 and O#2.", "shares_of_its_kinetic_energy": {"C#11": 0.2, "Si#6": 0.15, "C#10": 0.11, "C#9": 0.08, "C#1": 0.06, "C#3": 0.05, "O#2": 0.03, "Si#7": 0.03, "Si#8": 0.02}, "moves_for_a_longest_of_1": {"C#1": "-0.01 -0.35 0.40", "O#2": "0.00 0.32 0.13", "C#3": "-0.01 -0.29 0.38", "Si#4": "-0.06 0.06 -0.02", "Si#5": "0.07 0.07 -0.02", "Si#6": "0.05 -0.19 -0.52", "Si#7": "0.09 -0.24 -0.03", "Si#8": "-0.07 -0.19 -0.05", "C#9": "-0.49 0.36 0.16", "C#10": "0.30 0.69 -0.07", "C#11": "-0.43 0.90 -0.09", "Si#12": "0.00 0.09 -0.01", "C#13": "0.00 0.06 0.04"}, "changes_of_bonds_with_those_moves": {"C#1–O#2": -0.13, "C#1–Si#4": -0.27, "C#1–Si#5": -0.28, "O#2–Si#7": 0.42, "O#2–Si#8": 0.38}, "isotopes_in_r²SCAN": [{"change": "¹³C in place of ¹²C at C#1", "wavenumber_cm⁻¹": 697, "shift_cm⁻¹": -1.5}, {"change": "¹⁸O in place of ¹⁶O at O#2", "wavenumber_cm⁻¹": 697, "shift_cm⁻¹": -1.1}]}, {"r²SCAN_wavenumber_cm⁻¹": 676, "degeneracy": 1, "lies": "in the gap between the host's phonon bands, from 627 to 740 cm⁻¹", "shares_of_its_kinetic_energy": {"Si#6": 0.16, "C#1": 0.12, "C#3": 0.1, "C#11": 0.09, "C#10": 0.07, "O#2": 0.07, "Si#4": 0.03, "Si#5": 0.03}, "moves_for_a_longest_of_1": {"C#1": "0.01 0.67 -0.74", "O#2": "0.00 -0.47 -0.43", "C#3": "0.01 0.57 -0.70", "Si#4": "0.26 -0.09 0.10", "Si#5": "-0.26 -0.09 0.10", "Si#6": "0.02 -0.19 0.71", "Si#7": "0.01 -0.20 -0.01", "Si#8": "0.00 -0.18 -0.03", "C#9": "-0.25 0.21 0.15", "C#10": "0.30 0.67 0.05", "C#11": "-0.37 0.76 0.04", "Si#12": "0.00 -0.13 0.00", "C#13": "0.01 -0.17 -0.10"}, "changes_of_bonds_with_those_moves": {"C#1–C#3": -0.11, "C#1–O#2": 0.34, "C#1–Si#4": 0.65, "C#1–Si#5": 0.66, "O#2–Si#6": -0.36, "O#2–Si#7": -0.29, "O#2–Si#8": -0.31}, "isotopes_in_r²SCAN": [{"change": "¹³C in place of ¹²C at C#1", "wavenumber_cm⁻¹": 672, "shift_cm⁻¹": -3.7}, {"change": "¹⁸O in place of ¹⁶O at O#2", "wavenumber_cm⁻¹": 673, "shift_cm⁻¹": -2.6}]}], "modes_above_the_bands_on_the_defect's_other_atoms": [{"r²SCAN_wavenumber_cm⁻¹": 1006, "atom_with_the_largest_share": "C (43%), 2.4 Å from the nearest light atom, with Si at 1.80 Å, Si at 1.86 Å, Si at 1.92 Å and Si at 1.93 Å"}, {"r²SCAN_wavenumber_cm⁻¹": 994, "atom_with_the_largest_share": "C (39%), 2.4 Å from the nearest light atom, with Si at 1.81 Å, Si at 1.86 Å, Si at 1.91 Å and Si at 1.93 Å"}], "light_atoms_in_r²SCAN": [{"atom": "C#1", "neighbours_Å": {"C#3": 1.406, "O#2": 1.429, "Si#4": 1.833, "Si#5": 1.834}, "principal_axes": [{"axis": "-0.03 0.90 -0.43", "force_constant_eV/Å²": 44.4, "own_wavenumber_cm⁻¹": 1003, "quartiles_cm⁻¹": [600, 1070, 1400]}, {"axis": "1.00 0.04 0.01", "force_constant_eV/Å²": 32.6, "own_wavenumber_cm⁻¹": 859, "quartiles_cm⁻¹": [880, 950, 950]}, {"axis": "-0.03 0.43 0.90", "force_constant_eV/Å²": 29.4, "own_wavenumber_cm⁻¹": 817, "quartiles_cm⁻¹": [540, 870, 1010]}]}, {"atom": "O#2", "neighbours_Å": {"C#1": 1.429, "Si#6": 1.923, "Si#7": 1.94, "Si#8": 1.942}, "principal_axes": [{"axis": "0.00 0.47 0.88", "force_constant_eV/Å²": 34.0, "own_wavenumber_cm⁻¹": 760, "quartiles_cm⁻¹": [540, 680, 1010]}, {"axis": "1.00 0.04 -0.02", "force_constant_eV/Å²": 19.8, "own_wavenumber_cm⁻¹": 580, "quartiles_cm⁻¹": [500, 550, 560]}, {"axis": "-0.04 0.88 -0.47", "force_constant_eV/Å²": 18.5, "own_wavenumber_cm⁻¹": 560, "quartiles_cm⁻¹": [400, 540, 570]}]}], "bonds_by_method_Å": {"C#1–C#3": {"r²SCAN": 1.406, "HSE06": 1.406, "PBEsol": 1.407, "RPBE": 1.411}, "O#2–C#1": {"r²SCAN": 1.429, "HSE06": 1.411, "PBEsol": 1.411, "RPBE": 1.427}}, "host_crystal": {"primitive_cell_Å": ["3.0779 0.0000 0.0000", "-1.5390 2.6655 0.0000", "0.0000 0.0000 10.0772"], "supercell_matrices": {"96 sites": [[4, 2, 0], [-2, 2, 0], [1, 2, 1]]}}, "run_times": ["r²SCAN relaxation, force constants and local modes, in VASP, in the small cell (98 atoms): 6,994 s on 16 vCPUs (Intel Xeon).", "HSE06 relaxation and displacements, in VASP, in the small cell (98 atoms): 2,517 s on 32 vCPUs (Intel Xeon).", "PBEsol relaxation and displacements, in VASP, in the small cell (98 atoms): 1,179 s on 16 vCPUs (AMD EPYC).", "RPBE relaxation and displacements, in VASP, in the small cell (98 atoms): 749 s on 16 vCPUs (AMD EPYC).", "r²SCAN single point at another spin, in VASP, in the small cell (98 atoms): 191 s on 16 vCPUs (Intel Xeon)."]}